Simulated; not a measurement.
{"property": "segregation of a dopant, solute or vacancy to a planar fault", "host": "GaP", "host_structure": "zinc-blende", "fault": "coherent twin boundary on (1 1 1)", "guest": "Zn on a site of Ga, at a charge of −1", "series": ["Guests on sites of Ga at the coherent twin boundary on (1 1 1) in zinc-blende GaP"], "definition": "A segregation energy is that of the cell with the guest at a site, less that with it at the reference, 8.3 Å from the fault's middle. A negative one means that the fault binds the guest. The twin is a rotated one, which keeps the crystal's polarity. The cell has a uniform background of opposite charge, and no free carriers. The record is for this charge alone, which needn't be the stable one. The fault is polar: in r²SCAN an electron's potential energy steps by −0.003 eV across it, as the height rises towards the cation face. So a negative guest lies 0.003 eV higher anywhere below the fault, until free carriers screen the step. Its energies are shifted to count from the crystal on the other side, with the repeated cell's own field taken out. Every method takes r²SCAN's step, so they agree more than they otherwise would. ", "method": "r²SCAN in VASP 6.6.1, with plane waves and PAW, in a fixed periodic cell of 288 sites, in which the faults lie 19 Å apart and the guest 13.4 Å from its images. The learned potential PET-MAD, which knows no charge, relaxed 24 starts, with the guest or its neighbours pushed off each site. r²SCAN relaxed every atom, from each ideal site, shaken and without symmetry. It took the PAW files P, Ga and Zn, and our own optimiser moved the atoms. Any Bader charges are critic2's, on VASP's grid, and any moments are within the PAW spheres. The plane waves had a cutoff of 350 eV, with Gaussian smearing of 0.01 eV, and energies are taken to zero width. The k-mesh was 2×2×1, shifted off Γ. Each final structure was run with and without spin, unless it had closed shells and a gap of over 0.4 eV, and the lower state kept. HSE06 and PBEsol repeated the main sites as single points on r²SCAN's structures, at 350 and 350 eV. The structures were scaled by 1.001 for PBEsol, which brings the pure host to that functional's own volume. HSE06 began from r²SCAN's spin, at the one k-point (¼, ¼, ¼) and with a coarser grid for the orbitals, and its energies add r²SCAN's change from those to its own mesh and grid. There is no spin–orbit coupling, and no vibration or temperature. Neighbours are listed out to 2.89 Å, or to 1.22 times the nearest one's distance if that is more. The clean fault's and the perfect crystal's values are from smaller cells, with their own meshes and cutoffs. VASP's warning BRMIX is harmless where it comes from starting a charged cell with neutral atoms' densities.", "known_errors": "No segregation energy has been checked against a measurement. Wider or longer cells moved ten guests' energies by 0.003 eV (3%) on average, and at most by 0.019. A search with about three times the starts, and harder shakes, changed one of 32 cases drawn at random by over 0.01 eV: an interstitial H, by 0.08. None of those guests had a lone pair. Any checks and tests that are quoted were made in another program, our DFT code, on like cells. On 33 cases in semiconductors, the two programs' segregation energies differed on average by 0.005 eV (2%) in r²SCAN and 0.004 (2%) in HSE06, and at most by 0.04 of 1.5 eV.", "segregation_energy_on_the_site_nearest_the_fault's_middle_eV": {"r2SCAN": 0.003, "HSE06": -0.003, "PBEsol": 0.008}, "agreement": "Every method is within 0.01 of zero.", "lowest_site_near_the_fault": {"height_ang": 5.13, "segregation_energy_eV": {"r2SCAN": 0.001, "HSE06": 0.001, "PBEsol": 0.001}}, "sites": [{"height_ang": -1.19, "segregation_energy_eV": {"r2SCAN": 0.003, "HSE06": -0.003, "PBEsol": 0.008}, "r2SCAN": {"without_the_guest": {"stacking": "hexagonal", "neighbours_ang": "3 P at 2.369, 1 P at 2.378"}, "neighbours_ang": "3 P at 2.353, 1 P at 2.364", "move_off_the_site_ang": 0.01, "bader_charge_e": 0.6, "gap_on_a_mesh_that_misses_the_band_edges_eV": 1.75}}, {"height_ang": 1.98, "segregation_energy_eV": {"r2SCAN": 0.011, "HSE06": 0.008, "PBEsol": 0.013}, "r2SCAN": {"without_the_guest": {"stacking": "cubic", "neighbours_ang": "4 P at 2.368"}, "neighbours_ang": "4 P at 2.352", "move_off_the_site_ang": 0.01, "bader_charge_e": 0.6, "gap_on_a_mesh_that_misses_the_band_edges_eV": 1.74}}, {"height_ang": -4.35, "segregation_energy_eV": {"r2SCAN": 0.002}, "r2SCAN": {"without_the_guest": {"stacking": "cubic", "neighbours_ang": "4 P at 2.367"}, "neighbours_ang": "4 P at 2.350", "move_off_the_site_ang": 0.0, "bader_charge_e": 0.6, "gap_on_a_mesh_that_misses_the_band_edges_eV": 1.78}}, {"height_ang": 5.13, "segregation_energy_eV": {"r2SCAN": 0.001, "HSE06": 0.001, "PBEsol": 0.001}, "r2SCAN": {"without_the_guest": {"stacking": "cubic", "neighbours_ang": "4 P at 2.367"}, "neighbours_ang": "4 P at 2.350", "move_off_the_site_ang": 0.01, "bader_charge_e": 0.6, "gap_on_a_mesh_that_misses_the_band_edges_eV": 1.78}}, {"height_ang": -7.5, "segregation_energy_eV": {"r2SCAN": 0.002}, "r2SCAN": {"without_the_guest": {"stacking": "cubic", "neighbours_ang": "4 P at 2.367"}, "neighbours_ang": "4 P at 2.350", "move_off_the_site_ang": 0.0, "bader_charge_e": 0.6, "gap_on_a_mesh_that_misses_the_band_edges_eV": 1.81}}, {"height_ang": 8.29, "role": "the reference", "stands_at_eV": 0.0, "r2SCAN": {"without_the_guest": {"stacking": "cubic", "neighbours_ang": "4 P at 2.367"}, "neighbours_ang": "4 P at 2.350", "move_off_the_site_ang": 0.02, "bader_charge_e": 0.6, "gap_on_a_mesh_that_misses_the_band_edges_eV": 1.8}}], "clean_fault_r2SCAN": {"energy_mJ_per_m2": 20.4, "expansion_along_the_normal_ang": 0.013, "volume_for_each_site_ang3": 20.43}, "perfect_crystal_r2SCAN": {"space_group": "F-43m (216)", "unstrained_cell_to_which_the_indices_refer": {"a_ang": 5.466, "b_ang": 5.466, "c_ang": 5.466, "alpha": 90.0, "beta": 90.0, "gamma": 90.0}, "bulk_modulus_at_fixed_shape_and_sites_GPa": 91, "unstrained_gap_on_its_own_denser_mesh_eV": 1.9}, "structures_r2SCAN": {"about": "The atoms are those nearest the guest, in Å from it, with z along the fault's normal.", "cell_ang": [[11.596, -6.695, 0.0], [0.0, 13.39, 0.0], [0.0, 0.0, 37.899]], "at_a_height_of_-1.19_ang": ["Zn 0.000 0.000 0.000", "P 1.918 1.108 -0.790", "P -0.001 -2.216 -0.789", "P -1.919 1.108 -0.789", "P -0.001 0.001 2.364", "Ga 1.941 1.122 -3.127", "Ga 1.943 3.320 -0.022", "Ga 3.847 0.024 -0.022", "Ga -0.001 -2.242 -3.127", "Ga -1.904 -3.343 -0.022", "Ga 1.903 -3.343 -0.022", "Ga -1.943 1.122 -3.126", "Ga -3.848 0.024 -0.022", "Ga -1.944 3.320 -0.022", "Ga 1.905 1.101 3.161", "Ga -0.001 -2.201 3.161", "Ga -1.907 1.101 3.161"], "at_the_reference": ["Zn 0.000 0.000 0.000", "P 1.917 1.110 -0.781", "P -0.002 -2.215 -0.781", "P -1.919 1.108 -0.779", "P -0.009 0.002 2.352", "Ga 1.897 -1.098 3.147", "Ga -1.940 1.122 -3.118", "Ga 0.002 -2.242 -3.120", "Ga -0.009 2.203 3.148", "Ga 1.944 1.122 -3.120", "Ga 3.845 0.024 -0.018", "Ga -1.915 -1.098 3.148", "Ga 1.902 -3.343 -0.018", "Ga 1.941 3.322 -0.018", "Ga -1.906 -3.343 -0.018", "Ga -3.850 0.024 -0.018", "Ga -1.946 3.322 -0.018"]}, "run_times": ["r²SCAN relaxation of the perfect crystal, in VASP (2 atoms): 101 s on 16 vCPUs (AMD EPYC).", "r²SCAN relaxation of a fault, with single points of it and of the perfect crystal, in VASP, 2 runs (24 to 44 atoms): 534 to 1,458 s each on 32 vCPUs (AMD EPYC).", "a search of a guest's sites and forms on the learned potential PET-MAD (288 atoms): 95 s on 16 vCPUs (Intel Xeon).", "r²SCAN runs of the wide cell without a guest, in VASP, 2 runs (288 atoms): 1,091 to 5,786 s each on 32 vCPUs (AMD EPYC).", "r²SCAN relaxation and single point of a guest at one site, in VASP, 6 runs (288 atoms): 6,479 to 12,452 s each on 32 vCPUs (AMD EPYC).", "HSE06 single points on r²SCAN's structures, in VASP, 4 runs (288 atoms): 6,552 to 8,909 s each on 32 vCPUs (AMD EPYC, Intel Xeon).", "PBEsol search for the perfect crystal's volume, in VASP (2 atoms): 11 s on 16 vCPUs (AMD EPYC).", "PBEsol single points on r²SCAN's structures, in VASP, 4 runs (288 atoms): 615 to 1,039 s each on 32 vCPUs (AMD EPYC)."]}